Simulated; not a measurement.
{"series": "Ordered monolayers: R = undec-10-enyl; bare Ta(110); 5.21 molecules per nm²", "what_changes": "the head", "about": "These values are gathered from the members' own records, and the series may have further members that aren't given here. A pair of members is compared in the methods that have both. The methods disagree on it if two put it in opposite orders, each by more than any stated margin, and it's otherwise too close to tell if one is within that margin. Signs are counted likewise. A percentage is null where the mean size is within the margin. Agreement between methods doesn't show that they're right.", "quantities": [{"quantity": "the energy of the equation, per molecule, in eV", "methods_and_checks": ["Plane-wave PAW DFT in VASP 6.6.1, at 0 K with no vibrations. rev-vdW-DF2 relaxed the structures, and r²SCAN+rVV10, optB88-vdW and BEEF-vdW are single points on those. These calculations missed our marks against measured monolayers, as their changes of work function are off by 69 to 87%, mostly too negative, and their energies are unchecked. A second, harder search of 55 random layers found a packing over 0.1 eV lower for 3 of them, by up to 0.3 eV (16%). It moved their changes of work function, which depend strongly on the packing, by about 0.14 eV (12%) on average, and by up to 1.6 eV."], "members": [{"member": "R–COOH → RCOO* + ½ H₂", "note": "A carboxylate has bent over, and binds through its carbon too, with two single C–O bonds. Its dipole is unlike the upright form's.", "rev-vdW-DF2": -3.92, "r²SCAN+rVV10": -4.32, "optB88-vdW": -4.3, "BEEF-vdW": -3.11}, {"member": "R–PO(OH)₂ → RPO₃H* + ½ H₂", "rev-vdW-DF2": -3.63, "r²SCAN+rVV10": -3.89, "optB88-vdW": -4.15, "BEEF-vdW": -3.01}, {"member": "R–SH → RS* + ½ H₂", "rev-vdW-DF2": -3.42, "r²SCAN+rVV10": -3.74, "optB88-vdW": -3.7, "BEEF-vdW": -2.82}], "agreement": {"margin": 0.1, "all methods": {"on_each_member's_sign": {"agree": 3, "disagree": 0}, "on_each_pair's_order": {"agree": 2, "disagree": 0, "too_close_to_tell": 1}}, "r²SCAN+rVV10 against rev-vdW-DF2": {"on_each_member's_sign": {"agree": 3, "disagree": 0}, "on_each_pair's_order": {"agree": 3, "disagree": 0}, "mean_difference": -0.327, "mean_absolute_difference_as_percent_of_the_mean_size": 8.9, "mean_absolute_difference_in_changes_between_members_as_percent_of_their_mean_size": 28.0}, "optB88-vdW against rev-vdW-DF2": {"on_each_member's_sign": {"agree": 3, "disagree": 0}, "on_each_pair's_order": {"agree": 3, "disagree": 0}, "mean_difference": -0.393, "mean_absolute_difference_as_percent_of_the_mean_size": 10.8, "mean_absolute_difference_in_changes_between_members_as_percent_of_their_mean_size": 48.0}, "BEEF-vdW against rev-vdW-DF2": {"on_each_member's_sign": {"agree": 3, "disagree": 0}, "on_each_pair's_order": {"agree": 2, "disagree": 0, "too_close_to_tell": 1}, "mean_difference": 0.677, "mean_absolute_difference_as_percent_of_the_mean_size": 18.5, "mean_absolute_difference_in_changes_between_members_as_percent_of_their_mean_size": 42.0}}}, {"quantity": "the change of work function, in eV", "methods_and_checks": ["Plane-wave PAW DFT in VASP 6.6.1, at 0 K with no vibrations. rev-vdW-DF2 relaxed the structures, and r²SCAN+rVV10, optB88-vdW and BEEF-vdW are single points on those. These calculations missed our marks against measured monolayers, as their changes of work function are off by 69 to 87%, mostly too negative, and their energies are unchecked. A second, harder search of 55 random layers found a packing over 0.1 eV lower for 3 of them, by up to 0.3 eV (16%). It moved their changes of work function, which depend strongly on the packing, by about 0.14 eV (12%) on average, and by up to 1.6 eV."], "members": [{"member": "R–COOH → RCOO* + ½ H₂", "note": "A carboxylate has bent over, and binds through its carbon too, with two single C–O bonds. Its dipole is unlike the upright form's.", "rev-vdW-DF2": -0.99, "r²SCAN+rVV10": -1.12, "optB88-vdW": -0.91, "BEEF-vdW": -0.87}, {"member": "R–PO(OH)₂ → RPO₃H* + ½ H₂", "rev-vdW-DF2": -2.34, "r²SCAN+rVV10": -2.54, "optB88-vdW": -2.31, "BEEF-vdW": -2.27}, {"member": "R–SH → RS* + ½ H₂", "rev-vdW-DF2": -2.22, "r²SCAN+rVV10": -2.39, "optB88-vdW": -2.18, "BEEF-vdW": -2.14}], "agreement": {"margin": 0.3, "all methods": {"on_each_member's_sign": {"agree": 3, "disagree": 0}, "on_each_pair's_order": {"agree": 2, "disagree": 0, "too_close_to_tell": 1}}, "r²SCAN+rVV10 against rev-vdW-DF2": {"on_each_member's_sign": {"agree": 3, "disagree": 0}, "on_each_pair's_order": {"agree": 2, "disagree": 0, "too_close_to_tell": 1}, "mean_difference": -0.167, "mean_absolute_difference_as_percent_of_the_mean_size": 9.0, "mean_absolute_difference_in_changes_between_members_as_percent_of_their_mean_size": 5.2}, "optB88-vdW against rev-vdW-DF2": {"on_each_member's_sign": {"agree": 3, "disagree": 0}, "on_each_pair's_order": {"agree": 2, "disagree": 0, "too_close_to_tell": 1}, "mean_difference": 0.05, "mean_absolute_difference_as_percent_of_the_mean_size": 2.7, "mean_absolute_difference_in_changes_between_members_as_percent_of_their_mean_size": 3.7}, "BEEF-vdW against rev-vdW-DF2": {"on_each_member's_sign": {"agree": 3, "disagree": 0}, "on_each_pair's_order": {"agree": 2, "disagree": 0, "too_close_to_tell": 1}, "mean_difference": 0.09, "mean_absolute_difference_as_percent_of_the_mean_size": 4.9, "mean_absolute_difference_in_changes_between_members_as_percent_of_their_mean_size": 3.7}}}]}